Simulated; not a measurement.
{"series": "Core-level shifts of the host's atoms around a guest on a site of In next to an interstitial O in bixbyite In₂O₃", "what_changes": "the guest and the charge, and with them at times the shape or the kind of site", "about": "These values are gathered from the members' own records, and the series may have further members that aren't given here. A pair of members is compared in the methods that have both. The methods disagree on it if two put it in opposite orders, each by more than any stated margin, and it's otherwise too close to tell if one is within that margin. Signs are counted likewise. A percentage is null where the mean size is within the margin. Agreement between methods doesn't show that they're right.", "quantities": [{"quantity": "the O 1s shift of any O that is bonded to H, or else of the defect's own O, or else of the one whose bonds it changes most, or if our count of bonds finds none, of the one within 5.5 Å that has the largest initial-state shift, against its own site in the perfect crystal (or, if it's on none, the mean of the sites), in eV", "methods_and_checks": ["Each is a ΔSCF shift in VASP, with a whole core hole, on r²SCAN's structure in a cell of 160 sites, and is positive for a higher binding energy. A small v is a vacancy. This method missed its lab check: r²SCAN's shifts of hosts' atoms were a mean 56% off those measured for the same bonds at surfaces, at interfaces and in films, mostly too large at charged defects and too small at neutral ones, and its shifts of guests were 89% off. That of Si–H in silicon had the wrong sign, and no metal's line was checked."], "members": [{"member": "Ga_In–O_i(+2)", "note": "The O is part of the defect itself, on no site of O's own or sharing one, and has 2 O at 1.45 to 1.46 Å and 1 Ga at 1.94 Å. The site of In that holds Ga is of kind 2 of 2, which has 6 O at 2.13 to 2.23 Å in the perfect crystal. With the hole the lowest empty level lies only 0.14 eV in r²SCAN and 0.09 eV in PBEsol above the highest filled one, at this k-point, and the far atoms feel only part of the charge that they do of a hole in the perfect crystal (64% in r²SCAN and 58% in PBEsol). So some charge may have fallen towards that hole, or another final state may lie close by, and this shift is less sure.", "r²SCAN": 6.12, "HSE06": 6.44, "PBEsol": 5.84}, {"member": "Ga_In–O_i(0)", "note": "The O is part of the defect itself, on no site of O's own or sharing one, and has 1 O at 1.49 Å, 1 Ga at 1.91 Å and 1 In at 2.27 Å. The site of In that holds Ga is of kind 2 of 2, which has 6 O at 2.13 to 2.23 Å in the perfect crystal.", "r²SCAN": 1.76, "HSE06": 1.88, "PBEsol": 1.64}, {"member": "Hf_In–O_i(+1)", "note": "The O is part of the defect itself, on no site of O's own or sharing one, and has 1 O at 1.48 Å, 1 Hf at 2.08 Å and 1 In at 2.13 Å. The site of In that holds Hf is of kind 2 of 2, which has 6 O at 2.13 to 2.23 Å in the perfect crystal.", "r²SCAN": 2.61, "HSE06": 2.79, "PBEsol": 2.45}, {"member": "Hf_In–O_i(-1)", "note": "The O is part of the defect itself, on no site of O's own or sharing one, and has 1 Hf at 2.02 Å, 3 In at 2.14 to 2.38 Å and 4 O at 2.46 to 2.58 Å. The site of In that holds Hf is of kind 2 of 2, which has 6 O at 2.13 to 2.23 Å in the perfect crystal.", "r²SCAN": -1.45, "HSE06": -1.47, "PBEsol": -1.33}, {"member": "Mo_In–O_i(+1)", "note": "The O is part of the defect itself, on no site of O's own or sharing one, and has 1 Mo at 1.80 Å, 2 In at 2.22 to 2.35 Å and 1 O at 2.32 Å. The site of In that holds Mo is of kind 2 of 2, which has 6 O at 2.13 to 2.23 Å in the perfect crystal.", "r²SCAN": 0.51, "HSE06": 0.61, "PBEsol": 0.46}, {"member": "Mo_In–O_i(+3)", "note": "The O is part of the defect itself, on no site of O's own or sharing one, and has 1 O at 1.46 Å, 1 Mo at 2.01 Å and 1 In at 2.23 Å. The site of In that holds Mo is of kind 2 of 2, which has 6 O at 2.13 to 2.23 Å in the perfect crystal.", "r²SCAN": 3.84, "HSE06": 4.07, "PBEsol": 3.63}, {"member": "Si_In–O_i(+1)", "note": "The O is part of the defect itself, on no site of O's own or sharing one, and has 1 O at 1.48 Å and 1 Si at 1.73 Å. The site of In that holds Si is of kind 2 of 2, which has 6 O at 2.13 to 2.23 Å in the perfect crystal.", "r²SCAN": 2.81, "HSE06": 2.96, "PBEsol": 2.62}, {"member": "Si_In–O_i(-1)", "note": "The O is part of the defect itself, on no site of O's own or sharing one, and has 1 Si at 1.63 Å and 3 In at 2.15 to 2.37 Å. The site of In that holds Si is of kind 2 of 2, which has 6 O at 2.13 to 2.23 Å in the perfect crystal.", "r²SCAN": -0.05, "HSE06": -0.04, "PBEsol": -0.07}, {"member": "Sn_In–O_i(+1)", "note": "The O is part of the defect itself, on no site of O's own or sharing one, and has 1 O at 1.49 Å, 1 Sn at 2.02 Å and 1 In at 2.22 Å. The site of In that holds Sn is of kind 2 of 2, which has 6 O at 2.13 to 2.23 Å in the perfect crystal.", "r²SCAN": 2.48, "HSE06": 2.62, "PBEsol": 2.31}, {"member": "Sn_In–O_i(-1)", "note": "The O is part of the defect itself, on no site of O's own or sharing one, and has 1 Sn at 2.06 Å, 3 In at 2.15 to 2.31 Å and 6 O at 2.49 to 2.65 Å. The site of In that holds Sn is of kind 2 of 2, which has 6 O at 2.13 to 2.23 Å in the perfect crystal.", "r²SCAN": -1.42, "HSE06": -1.43, "PBEsol": -1.31}, {"member": "Ti_In–O_i(+1)", "note": "The O is part of the defect itself, on no site of O's own or sharing one, and has 1 O at 1.47 Å, 1 Ti at 1.98 Å and 1 In at 2.18 Å. The site of In that holds Ti is of kind 2 of 2, which has 6 O at 2.13 to 2.23 Å in the perfect crystal.", "r²SCAN": 2.59, "HSE06": 2.74, "PBEsol": 2.46}, {"member": "Ti_In–O_i(-1)", "note": "The O is part of the defect itself, on no site of O's own or sharing one, and has 1 Ti at 1.81 Å and 2 In at 2.14 to 2.22 Å. The site of In that holds Ti is of kind 2 of 2, which has 6 O at 2.13 to 2.23 Å in the perfect crystal.", "r²SCAN": -1.15, "HSE06": -1.15, "PBEsol": -1.08}, {"member": "W_In–O_i(+1)", "note": "The O is part of the defect itself, on no site of O's own or sharing one, and has 1 W at 1.84 Å, 2 In at 2.20 to 2.32 Å and 2 O at 2.32 to 2.39 Å. The site of In that holds W is of kind 2 of 2, which has 6 O at 2.13 to 2.23 Å in the perfect crystal.", "r²SCAN": 0.31, "HSE06": 0.36, "PBEsol": 0.29}, {"member": "W_In–O_i(+3)", "note": "The O is part of the defect itself, on no site of O's own or sharing one, and has 1 O at 1.47 Å, 1 W at 2.02 Å and 1 In at 2.23 Å. The site of In that holds W is of kind 2 of 2, which has 6 O at 2.13 to 2.23 Å in the perfect crystal. With the hole the lowest empty level lies only 0.17 eV in PBEsol above the highest filled one, at this k-point. So some charge may have fallen towards that hole, or another final state may lie close by, and this shift is less sure.", "r²SCAN": 3.9, "HSE06": 4.16, "PBEsol": 3.66}, {"member": "Zr_In–O_i(+1)", "note": "The O is part of the defect itself, on no site of O's own or sharing one, and has 1 O at 1.48 Å, 1 Zr at 2.09 Å and 1 In at 2.13 Å. The site of In that holds Zr is of kind 2 of 2, which has 6 O at 2.13 to 2.23 Å in the perfect crystal.", "r²SCAN": 2.62, "HSE06": 2.79, "PBEsol": 2.47}, {"member": "Zr_In–O_i(-1)", "note": "The O is part of the defect itself, on no site of O's own or sharing one, and has 1 Zr at 2.02 Å, 3 In at 2.14 to 2.40 Å and 4 O at 2.47 to 2.59 Å. The site of In that holds Zr is of kind 2 of 2, which has 6 O at 2.13 to 2.23 Å in the perfect crystal.", "r²SCAN": -1.45, "HSE06": -1.47, "PBEsol": -1.33}], "agreement": {"margin": 0.1, "all methods": {"on_each_member's_sign": {"agree": 15, "disagree": 0, "too_close_to_tell": 1}, "on_each_pair's_order": {"agree": 113, "disagree": 0, "too_close_to_tell": 7}}, "HSE06 against r²SCAN": {"on_each_member's_sign": {"agree": 15, "disagree": 0, "too_close_to_tell": 1}, "on_each_pair's_order": {"agree": 113, "disagree": 0, "too_close_to_tell": 7}, "mean_difference": 0.114, "mean_absolute_difference_as_percent_of_the_mean_size": 5.5, "mean_absolute_difference_in_changes_between_members_as_percent_of_their_mean_size": 4.7}, "PBEsol against r²SCAN": {"on_each_member's_sign": {"agree": 15, "disagree": 0, "too_close_to_tell": 1}, "on_each_pair's_order": {"agree": 113, "disagree": 0, "too_close_to_tell": 7}, "mean_difference": -0.0825, "mean_absolute_difference_as_percent_of_the_mean_size": 6.2, "mean_absolute_difference_in_changes_between_members_as_percent_of_their_mean_size": 5.9}}}, {"quantity": "the In 3d shift of the defect's own In, or else of the one whose bonds it changes most, or if our count of bonds finds none, of the one within 5.5 Å that has the largest initial-state shift, against its own site in the perfect crystal (or, if it's on none, the mean of the sites), in eV", "methods_and_checks": ["Each is a ΔSCF shift in VASP, with a whole core hole, on r²SCAN's structure in a cell of 160 sites, and is positive for a higher binding energy. A small v is a vacancy. This method missed its lab check: r²SCAN's shifts of hosts' atoms were a mean 56% off those measured for the same bonds at surfaces, at interfaces and in films, mostly too large at charged defects and too small at neutral ones, and its shifts of guests were 89% off. That of Si–H in silicon had the wrong sign, and no metal's line was checked."], "members": [{"member": "Ga_In–O_i(+2)", "note": "The In is on or near a site of its own, 3.5 Å from the nearest part of the defect, and has 6 O at 2.10 to 2.59 Å. The site of In that holds Ga is of kind 2 of 2, which has 6 O at 2.13 to 2.23 Å in the perfect crystal.", "r²SCAN": 0.95, "HSE06": 0.99, "PBEsol": 0.91}, {"member": "Ga_In–O_i(0)", "note": "The In is on or near a site of its own, 2.3 Å from the nearest part of the defect, and has 7 O at 2.15 to 2.27 Å. The site of In that holds Ga is of kind 2 of 2, which has 6 O at 2.13 to 2.23 Å in the perfect crystal.", "r²SCAN": 0.02, "HSE06": 0.01, "PBEsol": 0.0}, {"member": "Hf_In–O_i(-1)", "note": "The In is on or near a site of its own, 2.1 Å from the nearest part of the defect, and has 7 O at 2.14 to 2.59 Å. It was chosen for its initial-state shift. The site of In that holds Hf is of kind 2 of 2, which has 6 O at 2.13 to 2.23 Å in the perfect crystal.", "r²SCAN": -0.56, "HSE06": -0.58, "PBEsol": -0.54}, {"member": "Mo_In–O_i(+3)", "note": "The In is on or near a site of its own, 3.3 Å from the nearest part of the defect, and has 6 O at 2.08 to 2.41 Å. The site of In that holds Mo is of kind 2 of 2, which has 6 O at 2.13 to 2.23 Å in the perfect crystal.", "r²SCAN": 1.26, "HSE06": 1.29, "PBEsol": 1.19}, {"member": "Si_In–O_i(+1)", "note": "The In is on or near a site of its own, 3.2 Å from the nearest part of the defect, and has 6 O at 2.11 to 2.51 Å. The site of In that holds Si is of kind 2 of 2, which has 6 O at 2.13 to 2.23 Å in the perfect crystal.", "r²SCAN": 0.47, "HSE06": 0.48, "PBEsol": 0.45}, {"member": "Sn_In–O_i(+1)", "note": "The In is on or near a site of its own, 2.2 Å from the nearest part of the defect, and has 7 O at 2.15 to 2.23 Å. The site of In that holds Sn is of kind 2 of 2, which has 6 O at 2.13 to 2.23 Å in the perfect crystal.", "r²SCAN": 0.32, "HSE06": 0.31, "PBEsol": 0.3}, {"member": "Sn_In–O_i(-1)", "note": "The In is on or near a site of its own, 2.2 Å from the nearest part of the defect, and has 7 O at 2.15 to 2.52 Å. It was chosen for its initial-state shift. The site of In that holds Sn is of kind 2 of 2, which has 6 O at 2.13 to 2.23 Å in the perfect crystal.", "r²SCAN": -0.57, "HSE06": -0.59, "PBEsol": -0.55}, {"member": "Ti_In–O_i(-1)", "note": "The In is on or near a site of its own, 2.2 Å from the nearest part of the defect, and has 7 O at 2.14 to 2.32 Å. It was chosen for its initial-state shift. The site of In that holds Ti is of kind 2 of 2, which has 6 O at 2.13 to 2.23 Å in the perfect crystal.", "r²SCAN": -0.5, "HSE06": -0.52, "PBEsol": -0.49}, {"member": "W_In–O_i(+3)", "note": "The In is on or near a site of its own, 3.4 Å from the nearest part of the defect, and has 6 O at 2.08 to 2.39 Å. The site of In that holds W is of kind 2 of 2, which has 6 O at 2.13 to 2.23 Å in the perfect crystal.", "r²SCAN": 1.27, "HSE06": 1.3, "PBEsol": 1.2}, {"member": "Zr_In–O_i(-1)", "note": "The In is on or near a site of its own, 2.1 Å from the nearest part of the defect, and has 7 O at 2.14 to 2.58 Å. It was chosen for its initial-state shift. The site of In that holds Zr is of kind 2 of 2, which has 6 O at 2.13 to 2.23 Å in the perfect crystal.", "r²SCAN": -0.55, "HSE06": -0.57, "PBEsol": -0.53}], "agreement": {"margin": 0.1, "all methods": {"on_each_member's_sign": {"agree": 9, "disagree": 0, "too_close_to_tell": 1}, "on_each_pair's_order": {"agree": 38, "disagree": 0, "too_close_to_tell": 7}}, "HSE06 against r²SCAN": {"on_each_member's_sign": {"agree": 9, "disagree": 0, "too_close_to_tell": 1}, "on_each_pair's_order": {"agree": 38, "disagree": 0, "too_close_to_tell": 7}, "mean_difference": 0.001, "mean_absolute_difference_as_percent_of_the_mean_size": 3.2, "mean_absolute_difference_in_changes_between_members_as_percent_of_their_mean_size": 3.1}, "PBEsol against r²SCAN": {"on_each_member's_sign": {"agree": 9, "disagree": 0, "too_close_to_tell": 1}, "on_each_pair's_order": {"agree": 38, "disagree": 0, "too_close_to_tell": 7}, "mean_difference": -0.017, "mean_absolute_difference_as_percent_of_the_mean_size": 4.8, "mean_absolute_difference_in_changes_between_members_as_percent_of_their_mean_size": 4.6}}}]}